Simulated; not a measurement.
{"material": "P4/mmm FePt(100) on Fdd2 Ag₂O₃(110)", "family": "metals on semiconductors and insulators", "design": {"substrate": "Ag2O3", "film": "FePt", "fit": 1}, "method": "One abrupt interface between two stoichiometric slabs in vacuum, at 0 K, with the film strained to the substrate. Indices are on the axes of each space group's standard setting. Each crystal was relaxed beforehand in r²SCAN+rVV10 in VASP. The learned potential PET-MAD ranked its faces and endings, and with D3 chose the arrangement, and but for magnetic metals and some other magnets set the film's thinning and inner displacements and each slab's far face, which DFT holds as they are. r²SCAN+rVV10 in our DFT code (PAW, 480 eV, dipole correction) relaxed up to 6 Å on each side of the interface, and the same atoms of each slab alone, for up to three pairs of endings. The values are those of the pair with the highest work of separation less the cost of its two cuts, which is the potential's less what the bare slabs gain in DFT. Band edges are those of the unstrained bulk crystals in HSE06, plus any spin–orbit shift from r²SCAN in VASP, lined up by the atoms' potentials in each slab's middle, and followed to the interface along any field there.", "check_against_measurements": {"summary": "The barriers were compared with published measurements on 249 pairs, whatever face was measured and with a pair's two barriers related by its measured gap, and were 0.45 eV off for electrons and 0.53 for holes (root mean square), with the largest misses on wide gaps. Their differences between two substrates under one metal beat predicting none, though for electrons only narrowly without the gaps of over 5 eV, but those between two metals on one substrate didn't: they were 0.44 eV off against 0.38, though 70% of those measured at 0.2 eV or more had the right sign. The works were compared with those of 62 pairs, mostly from liquid drops on ceramics or glass and then raised by 28% (the median by which the solid metals' calculated surface energies exceed their liquids' measured surface tensions), and were 0.76 J/m² too high on average, most of all on nitrides, SiC and diamond, and their differences were worse than predicting none (1.04 against 0.54 J/m²). The dipole is unchecked. Where two metals' barriers were calculated to differ by 0.65 eV or more, the measured difference was typically a third of that, so a ranking of metals is the calculation's, and may not hold in real contacts. The 25 electron barriers that were calculated at 0.6 eV or less, with 1.5 eV or more for holes, were 0.5 eV too low on average. About a fifth of the library was added after this comparison: most of its magnets, ordered alloys and semimetals, every crystal of over 24 atoms, and those with Pr, Nd or a noble gas. Eleven electron barriers with those metals, seven of them Cr's, were then 0.77 eV off, or 0.43 without Cr on BN, which was 2.2 eV too low. Three more were stopped unfinished.", "properties": {"electron barrier": {"bar": "missed, with an error in a change of substrate of 0.63 eV, against a bar of 0.40 and 1.31 for predicting no change", "least_change_taken_as_resolved": "0.65 eV"}, "hole barrier": {"bar": "missed, with an error in a change of substrate of 0.80 eV, against a bar of 0.40 and 1.71 for predicting no change", "least_change_taken_as_resolved": "0.8 eV"}}, "failed": {"a barrier's change between two metals on one substrate": "an error of 0.44 eV, against a bar of 0.40 and 0.38 for predicting no change", "work of separation": "an error in a change of 1.04 J/m², against a bar of 0.45 and 0.54 for predicting no change"}}, "known_limit": "Against measurements of liquid metals on crystals with a gap, this method's works of separation did worse than predicting no change. They are those of ideal, clean faces, and can be many times the measured ones, above all on diamond, SiC and nitrides. Our DFT code often warns that a k-mesh, which is shifted off Γ, lacks the crystal's symmetry. For 107 bulk crystals with that warning, the HSE06 gaps were within 0.1 eV of VASP's. Its effect on the slabs is untested.", "warnings": ["Nothing tests how far the two crystals would react in time, or whether this interface could be grown. Other faces, endings or oxygen contents can give very different values."], "caution": "Some of these results are doubtful; see the notes after them.", "substrate": {"formula": "Ag2O3", "space_group": "Fdd2", "lattice_lengths_A": [10.478, 12.9, 3.621], "face": "(110)", "cells_in_the_ending": 1, "outer_planes_before_relaxing": "O, Ag at 0.7 Å, AgO₂ at 1.4 Å, AgO₂ at 2.7 Å (the cut goes through a plane of O₂, and leaves it partly filled, with O)", "on_the_relaxed_bare_face": "each element's outermost atom lies at a depth of 0.0 Å for O and 0.9 Å for Ag", "hse06_gap_eV": 1.7, "r2scan_rvv10_gap_without_spin_orbit_coupling_eV": 0.71, "spin_orbit_coupling_included": true, "bare_ionisation_energy_eV": 8.02, "bare_electron_affinity_eV": 6.32}, "film": {"formula": "FePt", "space_group": "P4/mmm", "lattice_lengths_A": [2.727, 2.727, 3.709], "face": "(100)", "cells_in_the_ending": 1, "outer_planes_before_relaxing": "Fe, Pt at 1.4 Å, Fe at 2.7 Å", "on_the_relaxed_bare_face": "each element's outermost atom lies at a depth of 0.0 Å for Fe and 1.1 Å for Pt", "note": "The lattice lengths are the unstrained crystal's, and the bare levels the strained film's.", "bare_work_function_eV": 3.9}, "fit": "3 cells of FePt(100) on 1 of Ag₂O₃(110), with [001] along [001], in 30.1 Å² and 90 atoms; the film is strained by +1.6% and −2.4% in the plane and +0.4% along its normal", "values": {"electron_barrier_eV": 0.24, "hole_barrier_eV": 1.46, "work_of_separation_J_per_m2": 5.31, "shortest_distance_across_A": 1.83, "interface_dipole_eV": -2.66}, "standard_errors": {"electron_barrier_eV": 0.2, "hole_barrier_eV": 0.2, "interface_dipole_eV": 0.2}, "definitions": {"electron_barrier_eV": "The substrate's conduction edge less the Fermi level.", "hole_barrier_eV": "The Fermi level less the substrate's valence edge.", "work_of_separation_J_per_m2": "The energy to part the interface into two relaxed slabs, with the film still strained.", "shortest_distance_across_A": "The shortest distance between an atom of the substrate and one of the film.", "interface_dipole_eV": "How far joining raises the film's levels against the substrate's, from where a common vacuum level puts them.", "standard_errors": "Rough allowances for tied endings, a field in a slab, charge in r²SCAN's bands or a semimetal's gap on the k-mesh. They aren't statistical, and leave out the method's own error."}, "search": ["the learned potential PET-MAD, with D3's dispersion, relaxed 32 placings of 2 pairs of endings, and has a work of separation of 8.71 J/m² for this one", "Ag₂O₃ ends, before relaxing and in one cell of its face, in O, Ag at 0.7 Å, AgO₂ at 1.4 Å, AgO₂ at 2.7 Å (the cut goes through a plane of O₂, and leaves it partly filled, with O)", "FePt ends, before relaxing and in one cell of its face, in Fe, Pt at 1.4 Å, Fe at 2.7 Å", "FePt's (100) is (110) on the fcc-like axes that are often used for it", "the potential has no spin, and was given Cr in place of Fe", "in the search, ferromagnetic FePt kept its bulk's structure throughout"], "other_endings": [], "bonding": "shortest distance across 1.83 Å (Fe–O, the film's atom first); contacts within 1.17 times their covalent radii and 0.7 Å of both atoms' shortest: Fe–O 19.9 per nm² at 1.83–1.87 Å", "structure": {"cell_A": [[3.621, 0.0, 0.0], [0.0, 8.309, 0.0], [0.0, 0.0, 51.84]], "symbols": "O Ag O Ag O O Ag O Ag O O Ag O Ag O O Ag O Ag O O Ag O Ag O O Ag O Ag O O Ag O Ag O O Ag O Ag O O Ag O Ag O O Ag O Ag O O Ag O Ag O O Ag O Ag O Pt Fe Pt Fe Pt Fe Pt Fe Pt Fe Pt Fe Pt Fe Pt Fe Pt Fe Pt Fe Pt Fe Pt Fe Pt Fe Pt Fe Pt Fe", "substrate_atoms": 60, "positions_from_the_learned_potential_A": [[3.3, 2.69, 6.79], [1.52, 2.51, 7.5], [1.36, 4.85, 8.09], [1.6, 6.9, 8.34], [2.19, 0.57, 8.27], [0.46, 2.49, 9.42], [3.59, 4.43, 9.47], [3.27, 6.42, 9.6], [2.68, 1.22, 10.12], [1.44, 8.16, 10.83], [2.31, 4.09, 10.93], [2.73, 6.85, 11.54], [3.2, 1.68, 12.07], [0.0, 3.65, 12.32], [0.49, 5.61, 12.37], [2.3, 7.49, 13.43], [1.81, 1.15, 13.48], [1.4, 3.11, 13.71], [0.91, 6.24, 14.23], [3.28, 4.9, 14.93], [0.56, 0.75, 14.93], [0.91, 3.56, 15.62], [1.4, 6.69, 16.15], [1.81, 0.34, 16.38], [2.3, 2.31, 16.43], [0.49, 4.19, 17.49], [0.0, 6.16, 17.54], [3.21, 8.12, 17.77], [2.72, 2.94, 18.3], [1.47, 1.6, 19.0], [2.37, 5.75, 19.0], [2.72, 0.26, 19.69], [3.21, 3.39, 20.22], [0.0, 5.35, 20.45], [0.49, 7.32, 20.5], [2.3, 0.89, 21.56], [1.81, 2.86, 21.61], [1.4, 4.81, 21.84], [0.91, 7.95, 22.37], [3.28, 6.61, 23.06], [0.56, 2.45, 23.06], [0.91, 5.27, 23.76], [1.4, 0.09, 24.28], [1.81, 2.05, 24.52], [2.3, 4.02, 24.56], [0.47, 5.89, 25.65], [3.58, 7.85, 25.63], [3.22, 1.55, 25.89], [2.77, 4.6, 26.52], [1.53, 3.31, 27.47], [2.29, 7.69, 27.21], [1.93, 1.36, 27.42], [3.16, 5.25, 28.42], [0.33, 7.13, 28.65], [0.88, 0.83, 29.03], [1.09, 1.8, 31.6], [1.25, 4.15, 29.44], [1.07, 7.33, 31.63], [2.82, 1.8, 30.06], [1.11, 4.55, 31.59], [2.91, 7.33, 45.05], [1.1, 5.94, 43.68], [2.91, 7.33, 42.32], [1.1, 5.94, 40.95], [2.91, 7.33, 39.58], [1.1, 5.94, 38.21], [2.91, 7.33, 36.84], [1.1, 5.94, 35.47], [2.91, 7.33, 34.1], [1.1, 5.94, 32.73], [2.91, 1.79, 45.05], [1.1, 0.4, 43.68], [2.91, 1.79, 42.32], [1.1, 0.4, 40.95], [2.91, 1.79, 39.58], [1.1, 0.4, 38.21], [2.91, 1.79, 36.84], [1.1, 0.4, 35.47], [2.91, 1.79, 34.1], [1.1, 0.4, 32.73], [2.91, 4.56, 45.05], [1.1, 3.17, 43.68], [2.91, 4.56, 42.32], [1.1, 3.17, 40.95], [2.91, 4.56, 39.58], [1.1, 3.17, 38.21], [2.91, 4.56, 36.84], [1.1, 3.17, 35.47], [2.91, 4.56, 34.1], [1.1, 3.17, 32.73]], "relaxed_positions_A": [[3.3, 2.69, 6.79], [1.52, 2.51, 7.5], [1.36, 4.85, 8.09], [1.6, 6.9, 8.34], [2.19, 0.57, 8.27], [0.46, 2.49, 9.42], [3.59, 4.43, 9.47], [3.27, 6.42, 9.6], [2.68, 1.22, 10.12], [1.44, 8.16, 10.83], [2.31, 4.09, 10.93], [2.73, 6.85, 11.54], [3.2, 1.68, 12.07], [0.0, 3.65, 12.32], [0.49, 5.61, 12.37], [2.3, 7.49, 13.43], [1.81, 1.15, 13.48], [1.4, 3.11, 13.71], [0.91, 6.24, 14.23], [3.28, 4.9, 14.93], [0.56, 0.75, 14.93], [0.91, 3.56, 15.62], [1.4, 6.69, 16.15], [1.81, 0.34, 16.38], [2.3, 2.31, 16.43], [0.49, 4.19, 17.49], [0.0, 6.16, 17.54], [3.21, 8.12, 17.77], [2.72, 2.94, 18.3], [1.47, 1.6, 19.0], [2.37, 5.75, 19.0], [2.72, 0.26, 19.69], [3.21, 3.39, 20.22], [0.0, 5.35, 20.45], [0.49, 7.32, 20.5], [2.3, 0.89, 21.56], [1.81, 2.86, 21.61], [1.4, 4.81, 21.84], [0.91, 7.95, 22.37], [3.28, 6.61, 23.06], [0.56, 2.45, 23.06], [0.91, 5.27, 23.76], [1.4, 0.09, 24.28], [1.81, 2.05, 24.52], [2.3, 4.02, 24.56], [0.49, 5.88, 25.65], [3.62, 7.85, 25.67], [3.21, 1.54, 25.89], [2.76, 4.61, 26.52], [1.49, 3.32, 27.42], [2.37, 7.66, 27.26], [1.91, 1.34, 27.41], [3.13, 5.21, 28.46], [0.12, 7.16, 28.9], [0.73, 0.92, 28.99], [0.64, 1.72, 31.47], [1.14, 4.01, 29.35], [0.54, 7.24, 31.23], [2.5, 1.43, 30.21], [0.73, 4.42, 31.35], [2.45, 7.24, 45.01], [0.64, 5.86, 43.64], [2.45, 7.24, 42.27], [0.64, 5.86, 40.9], [2.45, 7.24, 39.53], [0.64, 5.86, 38.16], [2.45, 7.24, 36.79], [0.63, 5.86, 35.4], [2.43, 7.23, 34.01], [0.63, 5.88, 32.46], [2.45, 1.7, 45.01], [0.64, 0.32, 43.64], [2.45, 1.7, 42.27], [0.64, 0.32, 40.9], [2.45, 1.7, 39.53], [0.64, 0.32, 38.16], [2.45, 1.7, 36.81], [0.63, 0.3, 35.42], [2.44, 1.69, 34.06], [0.62, 0.22, 32.58], [2.45, 4.47, 45.01], [0.64, 3.09, 43.64], [2.45, 4.47, 42.27], [0.64, 3.09, 40.9], [2.45, 4.47, 39.53], [0.64, 3.09, 38.16], [2.45, 4.48, 36.8], [0.64, 3.08, 35.43], [2.46, 4.47, 34.05], [0.65, 3.13, 32.67]], "largest_force_eV_per_A": 0.062}, "notes_on_the_results": {"warnings": ["Alone, the slab of Ag₂O₃ carries a field, by which its bare levels were moved 0.20 eV.", "Alone, the slab of Ag₂O₃ has states deep in its gap, as a face that isn't fully reconstructed does. Its bare levels, the dipole and the work may therefore be far from a real surface's, and so may the line-up where the crystals hardly bond.", "The Fermi level has reached r²SCAN's own conduction band, whose carriers hold it back, so the barriers are less sure. The edges are read just behind the relaxed atoms.", "The joined cell has rearranged, moving an atom of O in Ag₂O₃ by 3.8 Å, and another search could end elsewhere.", "The crystals have begun to react or mix, and the values include that. These atoms have lost at least half of their shortest bonds to their own crystal, and are bonded to the other: 1 O of Ag₂O₃ (from Ag to Fe)."]}, "run_times": ["structure search with the learned potential PET-MAD and D3 (90 atoms): 321 s on 16 vCPUs (AMD EPYC).", "r²SCAN+rVV10 potentials and edges of a bulk crystal in our DFT code (10 atoms): 10 s on 16 vCPUs (Intel Xeon).", "HSE06 band edges of a bulk crystal in our DFT code (10 atoms): 29 s on 16 vCPUs (Intel Xeon).", "r²SCAN+rVV10 relaxation of a slab in our DFT code, 4 runs (30 to 90 atoms): 100 to 2,420 s each on 16 vCPUs (AMD EPYC, Intel Xeon).", "r²SCAN+rVV10 single point of a slab in our DFT code (90 atoms): 562 s on 60 vCPUs (Intel Xeon).", "r²SCAN+rVV10 single point of a slab in our DFT code, 2 runs (30 to 60 atoms): 66 to 173 s each on 16 vCPUs (AMD EPYC, Intel Xeon)."]}